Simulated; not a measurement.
{"series": "Ordered monolayers: R–SH → RS* + ½ H₂; bare Au(111); 2.75 molecules per nm²", "what_changes": "the tail", "about": "These values are gathered from the members' own records, and the series may have further members that aren't given here. A pair of members is compared in the methods that have both. The methods disagree on it if two put it in opposite orders, each by more than any stated margin, and it's otherwise too close to tell if one is within that margin. Signs are counted likewise. A percentage is null where the mean size is within the margin. Agreement between methods doesn't show that they're right.", "quantities": [{"quantity": "the energy of the equation, per molecule, in eV", "methods_and_checks": ["Plane-wave PAW DFT in VASP 6.6.1, at 0 K with no vibrations. rev-vdW-DF2 relaxed the structures, and r²SCAN+rVV10, optB88-vdW and BEEF-vdW are single points on those. These calculations missed our marks against measured monolayers, as their changes of work function are off by 69 to 87%, mostly too negative, and their energies are unchecked. A second, harder search of 55 random layers found a packing over 0.1 eV lower for 3 of them, by up to 0.3 eV (16%). It moved their changes of work function, which depend strongly on the packing, by about 0.14 eV (12%) on average, and by up to 1.6 eV."], "members": [{"member": "R = 1H,1H,2H,2H-perfluorohexyl", "rev-vdW-DF2": -1.01, "r²SCAN+rVV10": -1.22, "optB88-vdW": -1.22, "BEEF-vdW": -0.56}, {"member": "R = pentafluorophenyl", "rev-vdW-DF2": -0.78, "r²SCAN+rVV10": -0.96, "optB88-vdW": -0.89, "BEEF-vdW": -0.31}, {"member": "R = 1H,1H,2H,2H-perfluorodecyl", "rev-vdW-DF2": -1.26, "r²SCAN+rVV10": -1.57, "optB88-vdW": -1.7, "BEEF-vdW": -0.9}], "agreement": {"margin": 0.1, "all methods": {"on_each_member's_sign": {"agree": 3, "disagree": 0}, "on_each_pair's_order": {"agree": 3, "disagree": 0}}, "r²SCAN+rVV10 against rev-vdW-DF2": {"on_each_member's_sign": {"agree": 3, "disagree": 0}, "on_each_pair's_order": {"agree": 3, "disagree": 0}, "mean_difference": -0.233, "mean_absolute_difference_as_percent_of_the_mean_size": 23.0, "mean_absolute_difference_in_changes_between_members_as_percent_of_their_mean_size": 27.1}, "optB88-vdW against rev-vdW-DF2": {"on_each_member's_sign": {"agree": 3, "disagree": 0}, "on_each_pair's_order": {"agree": 3, "disagree": 0}, "mean_difference": -0.253, "mean_absolute_difference_as_percent_of_the_mean_size": 24.9, "mean_absolute_difference_in_changes_between_members_as_percent_of_their_mean_size": 68.7}, "BEEF-vdW against rev-vdW-DF2": {"on_each_member's_sign": {"agree": 3, "disagree": 0}, "on_each_pair's_order": {"agree": 3, "disagree": 0}, "mean_difference": 0.427, "mean_absolute_difference_as_percent_of_the_mean_size": 42.0, "mean_absolute_difference_in_changes_between_members_as_percent_of_their_mean_size": 22.9}}}, {"quantity": "the change of work function, in eV", "methods_and_checks": ["Plane-wave PAW DFT in VASP 6.6.1, at 0 K with no vibrations. rev-vdW-DF2 relaxed the structures, and r²SCAN+rVV10, optB88-vdW and BEEF-vdW are single points on those. These calculations missed our marks against measured monolayers, as their changes of work function are off by 69 to 87%, mostly too negative, and their energies are unchecked. A second, harder search of 55 random layers found a packing over 0.1 eV lower for 3 of them, by up to 0.3 eV (16%). It moved their changes of work function, which depend strongly on the packing, by about 0.14 eV (12%) on average, and by up to 1.6 eV."], "members": [{"member": "R = 1H,1H,2H,2H-perfluorohexyl", "rev-vdW-DF2": -0.31, "r²SCAN+rVV10": -0.23, "optB88-vdW": -0.29, "BEEF-vdW": -0.13}, {"member": "R = pentafluorophenyl", "rev-vdW-DF2": 0.08, "r²SCAN+rVV10": 0.15, "optB88-vdW": 0.1, "BEEF-vdW": 0.3}, {"member": "R = 1H,1H,2H,2H-perfluorodecyl", "rev-vdW-DF2": -0.25, "r²SCAN+rVV10": -0.17, "optB88-vdW": -0.22, "BEEF-vdW": -0.07}], "agreement": {"margin": 0.3, "all methods": {"on_each_member's_sign": {"agree": 0, "disagree": 0, "too_close_to_tell": 3}, "on_each_pair's_order": {"agree": 2, "disagree": 0, "too_close_to_tell": 1}}, "r²SCAN+rVV10 against rev-vdW-DF2": {"on_each_member's_sign": {"agree": 0, "disagree": 0, "too_close_to_tell": 3}, "on_each_pair's_order": {"agree": 2, "disagree": 0, "too_close_to_tell": 1}, "mean_difference": 0.0767, "mean_absolute_difference_as_percent_of_the_mean_size": null, "mean_absolute_difference_in_changes_between_members_as_percent_of_their_mean_size": null}, "optB88-vdW against rev-vdW-DF2": {"on_each_member's_sign": {"agree": 0, "disagree": 0, "too_close_to_tell": 3}, "on_each_pair's_order": {"agree": 2, "disagree": 0, "too_close_to_tell": 1}, "mean_difference": 0.0233, "mean_absolute_difference_as_percent_of_the_mean_size": null, "mean_absolute_difference_in_changes_between_members_as_percent_of_their_mean_size": null}, "BEEF-vdW against rev-vdW-DF2": {"on_each_member's_sign": {"agree": 0, "disagree": 0, "too_close_to_tell": 3}, "on_each_pair's_order": {"agree": 2, "disagree": 0, "too_close_to_tell": 1}, "mean_difference": 0.193, "mean_absolute_difference_as_percent_of_the_mean_size": null, "mean_absolute_difference_in_changes_between_members_as_percent_of_their_mean_size": null}}}]}